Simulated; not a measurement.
{"series": "Ordered monolayers: R = undec-10-enyl; bare RuAl(110); 3.19 molecules per nm²", "what_changes": "the head", "about": "These values are gathered from the members' own records, and the series may have further members that aren't given here. A pair of members is compared in the methods that have both. The methods disagree on it if two put it in opposite orders, each by more than any stated margin, and it's otherwise too close to tell if one is within that margin. Signs are counted likewise. A percentage is null where the mean size is within the margin. Agreement between methods doesn't show that they're right.", "quantities": [{"quantity": "the energy of the equation, per molecule, in eV", "methods_and_checks": ["Plane-wave PAW DFT in VASP 6.6.1, at 0 K with no vibrations. rev-vdW-DF2 relaxed the structures, and r²SCAN+rVV10, optB88-vdW and BEEF-vdW are single points on those. These calculations missed our marks against measured monolayers, as their changes of work function are off by 69 to 87%, mostly too negative, and their energies are unchecked. A second, harder search of 55 random layers found a packing over 0.1 eV lower for 3 of them, by up to 0.3 eV (16%). It moved their changes of work function, which depend strongly on the packing, by about 0.14 eV (12%) on average, and by up to 1.6 eV."], "members": [{"member": "R–COOH → RCOO* + ½ H₂", "rev-vdW-DF2": -2.05, "r²SCAN+rVV10": -2.14, "optB88-vdW": -2.47, "BEEF-vdW": -1.66}, {"member": "R–PO(OH)₂ → RPO₃H* + ½ H₂", "rev-vdW-DF2": -2.79, "r²SCAN+rVV10": -2.89, "optB88-vdW": -3.27, "BEEF-vdW": -2.23}, {"member": "R–SH → RS* + ½ H₂", "rev-vdW-DF2": -2.88, "r²SCAN+rVV10": -3.0, "optB88-vdW": -3.11, "BEEF-vdW": -2.35}], "agreement": {"margin": 0.1, "all methods": {"on_each_member's_sign": {"agree": 3, "disagree": 0}, "on_each_pair's_order": {"agree": 2, "disagree": 1}}, "r²SCAN+rVV10 against rev-vdW-DF2": {"on_each_member's_sign": {"agree": 3, "disagree": 0}, "on_each_pair's_order": {"agree": 2, "disagree": 0, "too_close_to_tell": 1}, "mean_difference": -0.103, "mean_absolute_difference_as_percent_of_the_mean_size": 4.0, "mean_absolute_difference_in_changes_between_members_as_percent_of_their_mean_size": 3.6}, "optB88-vdW against rev-vdW-DF2": {"on_each_member's_sign": {"agree": 3, "disagree": 0}, "on_each_pair's_order": {"agree": 2, "disagree": 0, "too_close_to_tell": 1}, "mean_difference": -0.377, "mean_absolute_difference_as_percent_of_the_mean_size": 14.6, "mean_absolute_difference_in_changes_between_members_as_percent_of_their_mean_size": 30.1}, "BEEF-vdW against rev-vdW-DF2": {"on_each_member's_sign": {"agree": 3, "disagree": 0}, "on_each_pair's_order": {"agree": 2, "disagree": 0, "too_close_to_tell": 1}, "mean_difference": 0.493, "mean_absolute_difference_as_percent_of_the_mean_size": 19.2, "mean_absolute_difference_in_changes_between_members_as_percent_of_their_mean_size": 20.5}}}, {"quantity": "the change of work function, in eV", "methods_and_checks": ["Plane-wave PAW DFT in VASP 6.6.1, at 0 K with no vibrations. rev-vdW-DF2 relaxed the structures, and r²SCAN+rVV10, optB88-vdW and BEEF-vdW are single points on those. These calculations missed our marks against measured monolayers, as their changes of work function are off by 69 to 87%, mostly too negative, and their energies are unchecked. A second, harder search of 55 random layers found a packing over 0.1 eV lower for 3 of them, by up to 0.3 eV (16%). It moved their changes of work function, which depend strongly on the packing, by about 0.14 eV (12%) on average, and by up to 1.6 eV."], "members": [{"member": "R–COOH → RCOO* + ½ H₂", "rev-vdW-DF2": -0.81, "r²SCAN+rVV10": -0.81, "optB88-vdW": -0.77, "BEEF-vdW": -0.68}, {"member": "R–PO(OH)₂ → RPO₃H* + ½ H₂", "rev-vdW-DF2": -1.24, "r²SCAN+rVV10": -1.25, "optB88-vdW": -1.22, "BEEF-vdW": -1.13}, {"member": "R–SH → RS* + ½ H₂", "rev-vdW-DF2": -0.93, "r²SCAN+rVV10": -0.95, "optB88-vdW": -0.91, "BEEF-vdW": -0.83}], "agreement": {"margin": 0.3, "all methods": {"on_each_member's_sign": {"agree": 3, "disagree": 0}, "on_each_pair's_order": {"agree": 1, "disagree": 0, "too_close_to_tell": 2}}, "r²SCAN+rVV10 against rev-vdW-DF2": {"on_each_member's_sign": {"agree": 3, "disagree": 0}, "on_each_pair's_order": {"agree": 1, "disagree": 0, "too_close_to_tell": 2}, "mean_difference": -0.01, "mean_absolute_difference_as_percent_of_the_mean_size": 1.0, "mean_absolute_difference_in_changes_between_members_as_percent_of_their_mean_size": null}, "optB88-vdW against rev-vdW-DF2": {"on_each_member's_sign": {"agree": 3, "disagree": 0}, "on_each_pair's_order": {"agree": 2, "disagree": 0, "too_close_to_tell": 1}, "mean_difference": 0.0267, "mean_absolute_difference_as_percent_of_the_mean_size": 2.7, "mean_absolute_difference_in_changes_between_members_as_percent_of_their_mean_size": null}, "BEEF-vdW against rev-vdW-DF2": {"on_each_member's_sign": {"agree": 3, "disagree": 0}, "on_each_pair's_order": {"agree": 1, "disagree": 0, "too_close_to_tell": 2}, "mean_difference": 0.113, "mean_absolute_difference_as_percent_of_the_mean_size": 11.4, "mean_absolute_difference_in_changes_between_members_as_percent_of_their_mean_size": null}}}]}